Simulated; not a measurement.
{"title": "Ordered monolayers of R–SH (R = 11-aminoundecyl) on bare monoclinic HfO₂(001)", "method": "Plane-wave PAW DFT in VASP 6.6.1, at 0 K with no vibrations. rev-vdW-DF2 relaxed the structures, and r²SCAN+rVV10, optB88-vdW and BEEF-vdW are single points on those. The three vdW-DFs use VASP's recommended PAW datasets at 500 eV, and r²SCAN+rVV10 harder ones at 600 eV. The single points have real-space projectors, a dipole correction and on a metal a finer mesh of k-points than the relaxations. Smearing is Gaussian, of 0.15 eV on a metal and otherwise 0.03, and energies are extrapolated to none. At each density, rigid molecules with extended chains were packed from random starts, the learned potential PET-MAD-S with D3 relaxed and varied the best of those, and DFT relaxed the lowest few. The free molecule is the lowest of up to four conformers, with its chain extended. A second search on the potential began from the lowest arrangements of the heads and their protons that it had found with ethyl tails.", "known_errors": "This kind of calculation missed our marks against measured monolayers, each of which was compared at its measured density, or else at the one with the lowest energy per molecule. For 33 layers the change of work function was off by 0.5 to 0.6 eV (69 to 87%, by the functional), mostly too negative, which is about as poor as guessing one value. Only 8 of those were measured from a clean face, and there rev-vdW-DF2 was off by 0.4 eV (56%). The tilts of 22 were off by 23° (109%), mostly too large. The thicknesses of 13 were off by 18%, and the densities of 18 by 19%, both mostly too small. The energies are unchecked. A second, harder search of 55 random layers found a packing over 0.1 eV lower for 3 of them, by up to 0.3 eV (16%). It moved their changes of work function, which depend strongly on the packing, by about 0.14 eV (12%) on average, and by up to 1.6 eV. Finer k-points moved 16 layers' energies by at most 0.02 eV (0.3% on average). The layer is a perfect crystal with at most three molecules in its cell, on a flat face. So small a cell can space the heads unevenly, which overstates a layer's crowding. A real layer has disordered chains, domains and pinholes, and may rebuild the face, as thiolates do on Cu, Ag and Au by binding adatoms. The search started from the stated form of the head, with acidic protons free to move, so another form may be lower. No barrier to forming the layer, or to its falling apart, was calculated. The energies leave out the entropy that a gas loses on binding, and any solvent, so they don't by themselves say which density forms. ", "face": {"name": "bare monoclinic HfO₂(001)", "made": "The slab was cut from the bulk crystal, with 4 trilayers, of which the lowest is held. Its back is bare and relaxed. It keeps the lattice constants of r²SCAN+rVV10, and was relaxed again in each layer's own cell.", "reference": "In some cells the clean face takes another form, which in rev-vdW-DF2 lowers its energy by 0.26 eV per nm², and changes its work function by +0.32 eV. The energies and changes of work function all count from that form, whose gain per area and vacuum level are from runs in one such cell."}, "molecule": {"formula": "C₁₁H₂₅NS", "smiles": "SCCCCCCCCCCCN", "R": "11-aminoundecyl"}, "equation": "R–SH → RS* + H*", "notation": "* marks what is on the face, and a negative energy is downhill from the clean face and the gas. The H* is on one of the face's anions. A tilt is from the face's normal, and the thickness runs from the clean face's highest atom to each molecule's highest, both other than H, and is averaged over the cell's molecules. The change of work function is that of the vacuum level over the face, against that under the slab. It leaves out band bending.", "layers": [{"molecules_per_nm²": 3.79, "area_per_molecule_Å²": 26.4, "molecules_in_the_cell": 1, "k_points": "3×3", "energy_of_the_equation_per_molecule_eV": {"rev-vdW-DF2": -2.42, "r²SCAN+rVV10": -2.69, "optB88-vdW": -2.87, "BEEF-vdW": -1.66}, "energy_per_area_in_rev-vdW-DF2_eV_per_nm²": -9.2, "change_of_work_function_eV": {"rev-vdW-DF2": -1.47, "r²SCAN+rVV10": -1.46, "optB88-vdW": -1.46, "BEEF-vdW": -1.41}, "tilt_of_each_tail_degrees": [50], "thickness_Å": 11.1, "gauche_bonds_within_the_cell's_tails": 0, "each_molecule's_bonds_to_the_face_Å": ["S–Hf 2.60, S–Hf 2.98"], "packings_relaxed_with_the_potential": 178, "DFT's_other_packings_above_it_eV_per_molecule": [0.08, 0.14]}, {"molecules_per_nm²": 2.53, "area_per_molecule_Å²": 39.6, "molecules_in_the_cell": 2, "k_points": "2×3", "energy_of_the_equation_per_molecule_eV": {"rev-vdW-DF2": -2.3, "r²SCAN+rVV10": -2.53, "optB88-vdW": -2.7, "BEEF-vdW": -1.84}, "energy_per_area_in_rev-vdW-DF2_eV_per_nm²": -5.8, "change_of_work_function_eV": {"rev-vdW-DF2": -1.05, "r²SCAN+rVV10": -1.05, "optB88-vdW": -1.04, "BEEF-vdW": -1.01}, "tilt_of_each_tail_degrees": [62, 63], "thickness_Å": 8.9, "gauche_bonds_within_the_cell's_tails": 1, "each_molecule's_bonds_to_the_face_Å": ["S–Hf 2.61, S–Hf 2.84", "S–Hf 2.61, S–Hf 2.78"], "packings_relaxed_with_the_potential": 414, "DFT's_other_packings_above_it_eV_per_molecule": [0.0, 0.07]}], "between_the_densities": {"molecules_per_nm²_with_the_lowest_energy_per_molecule": {"rev-vdW-DF2": 3.79, "r²SCAN+rVV10": 3.79, "optB88-vdW": 3.79, "BEEF-vdW": 2.53}, "one_density_is_within_0.05_eV_of_the_lowest_in_every_method": false, "energy_of_each_added_molecule_eV": {"from 2.53 to 3.79 per nm²": {"rev-vdW-DF2": -2.7, "r²SCAN+rVV10": -3.0, "optB88-vdW": -3.2, "BEEF-vdW": -1.3}}, "note": "An added molecule's energy is a small difference between two layers, which magnifies their errors several times."}, "structure_of_one_layer": {"molecules_per_nm²": 3.79, "cell_Å": [[5.089, 0.0, 0.0], [0.0, 5.184, 0.0], [0.0, 0.0, 48.0]], "atoms_Å": ["O 4.04 3.69 1.00 held", "O 1.29 1.03 1.26 held", "Hf 2.81 4.95 1.89 held", "Hf 0.11 2.40 2.10 held", "O 1.55 3.67 2.67 held", "O 3.63 1.30 3.00 held", "O 3.94 3.97 3.57", "O 0.85 1.62 4.02", "Hf 2.48 2.81 4.46", "Hf 4.74 0.22 4.83", "O 1.27 4.22 5.25", "O 3.17 1.30 5.75", "O 3.62 3.83 6.15", "O 0.40 0.92 6.73", "Hf 2.08 4.96 7.08", "Hf 4.30 2.37 7.50", "O 0.89 3.50 7.84", "O 2.77 1.25 8.40", "O 3.21 3.91 8.78", "O -0.03 1.73 9.43", "Hf 1.60 2.89 9.75", "Hf 3.94 0.15 10.04", "O 0.52 4.37 10.44", "O 2.45 1.37 10.95", "S 3.04 -1.14 12.10", "C 4.38 -2.21 12.72", "C 4.01 -3.04 13.94", "C 5.19 -3.89 14.40", "C 4.87 -4.80 15.58", "C 6.09 -5.60 16.06", "C 5.78 -6.54 17.22", "C 7.01 -7.30 17.72", "C 6.71 -8.24 18.89", "C 7.95 -8.99 19.38", "C 7.68 -9.95 20.54", "C 8.93 -10.71 20.98", "N 8.75 -11.71 22.04", "H 5.25 -1.57 12.94", "H 4.69 -2.88 11.90", "H 3.67 -2.37 14.76", "H 3.15 -3.71 13.73", "H 5.55 -4.50 13.55", "H 6.04 -3.22 14.67", "H 4.48 -4.20 16.42", "H 4.06 -5.49 15.29", "H 6.50 -6.18 15.21", "H 6.89 -4.90 16.36", "H 5.00 -7.26 16.92", "H 5.35 -5.95 18.06", "H 7.79 -6.57 18.03", "H 7.44 -7.88 16.89", "H 6.26 -7.67 19.73", "H 5.94 -8.97 18.58", "H 8.73 -8.26 19.69", "H 8.39 -9.55 18.54", "H 6.90 -10.68 20.24", "H 7.26 -9.40 21.40", "H 9.70 -9.99 21.32", "H 9.36 -11.22 20.10", "H 8.49 -11.25 22.92", "H 7.98 -12.34 21.81", "H 2.33 1.31 11.91"]}, "run_times": ["rev-vdW-DF2 relaxation of a molecule in VASP, with the learned potential PET-MAD-S choosing the steps, 3 runs (38 atoms): 354 to 620 s each on 32 vCPUs (AMD EPYC, Intel Xeon).", "single points of a molecule in VASP, in rev-vdW-DF2, optB88-vdW, BEEF-vdW (38 atoms): 423 s on 32 vCPUs (AMD EPYC).", "single points of a molecule in VASP, in r²SCAN+rVV10 (38 atoms): 360 s on 32 vCPUs (AMD EPYC).", "search over packings with the learned potential PET-MAD-S and D3, 6 runs (33 to 62 atoms): 91 to 456 s each on 16 vCPUs (AMD EPYC, Intel Xeon).", "rev-vdW-DF2 relaxation in VASP, with the learned potential PET-MAD-S choosing the steps, 8 runs (62 to 148 atoms): 238 to 1,849 s each on 32 vCPUs (AMD EPYC, Intel Xeon).", "rev-vdW-DF2 relaxation in VASP, with the learned potential PET-MAD-S choosing the steps, 2 runs (24 atoms): 178 to 351 s each on 16 vCPUs (AMD EPYC).", "single points in VASP, in rev-vdW-DF2, optB88-vdW, BEEF-vdW, 3 runs (62 to 148 atoms): 205 to 1,284 s each on 32 vCPUs (AMD EPYC, Intel Xeon).", "single points in VASP, in r²SCAN+rVV10, 4 runs (24 to 148 atoms): 299 to 2,153 s each on 32 vCPUs (AMD EPYC, Intel Xeon).", "single points in VASP, in rev-vdW-DF2, with spin, 2 runs (62 to 148 atoms): 260 to 1,720 s each on 32 vCPUs (AMD EPYC).", "single points in VASP, in rev-vdW-DF2, optB88-vdW, BEEF-vdW (24 atoms): 341 s on 16 vCPUs (AMD EPYC).", "search over packings with the learned potential PET-MAD-S and D3, 6 runs (90 to 148 atoms): 448 to 1,458 s each on 32 vCPUs (AMD EPYC, Intel Xeon)."]}